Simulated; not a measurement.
{"series": "Wet etching by F⁻, with 3 further water molecules: Ge–H, with OH or SiH₃ on the centre", "what_changes": "the number of SiH₃ groups on the centre", "about": "These values are gathered from the members' own records, and the series may have further members that aren't given here. A pair of members is compared in the methods that have both. The methods disagree on it if two put it in opposite orders, each by more than any stated margin, and it's otherwise too close to tell if one is within that margin. Signs are counted likewise. A percentage is null where the mean size is within the margin. Agreement between methods doesn't show that they're right.", "quantities": [{"quantity": "the free-energy barrier at 25 °C, in kJ/mol, as the largest rise from the separate reactants, their complex or an intermediate", "methods_and_checks": ["Each cluster is a free molecule, whose name gives the bond that breaks after a dash, or as atoms 1 and 2 of its SMILES, and one step's rate isn't a film's etch rate. The functionals' values are def2-TZVPD single points by PySCF 2.15.1, in SMD water unless another continuum is named, on B3LYP-D4's structures, which a learned potential proposed, and with B3LYP-D4's vibrations. Any CCSD(T) is Psi4 1.11's DLPNO, with MP2's correction to the basis limit and ωB97M-V's solvation. The separate reactants are the cluster alone, and the etchant with its waters, each at 1 mol/L but for water, which is pure. Every method's barrier is along the path whose top is the lowest found by ωB97M-V, though it may start from a minimum beside that path, and every method's highest free energy is on that same path, which needn't be the lowest by the other methods. These calculations missed their check against measurements. ωB97M-V's barriers are 13 kJ/mol (17%) off on average for molecules in water, and order 49 of 53 clearly different pairs rightly, but its differences are about as far off as the measured ones are large. Against films' etch rates it's 27 kJ/mol (30%) off for Si, Ge and their compounds, and 44 (54%) too low for metals' oxides. It orders only 24 of 35 clear pairs of films rightly, and wrongly makes nitride faster than silica in dilute HF, and Ge slower than Si in H₂O₂."], "members": [{"member": "Ge(OH)₃–H", "note": "Associative.", "ωB97M-V": 149.1, "PBE0-D3(BJ)": 136.0, "r²SCAN-D4": 124.0, "LC-ωPBE-D3(BJ)": 156.6, "CCSD(T)": 160.1, "ωB97M-V in C-PCM": 130.8}, {"member": "Ge(SiH₃)(OH)₂–H", "note": "Associative.", "ωB97M-V": 132.9, "PBE0-D3(BJ)": 125.1, "r²SCAN-D4": 112.5, "LC-ωPBE-D3(BJ)": 143.9, "CCSD(T)": 144.2, "ωB97M-V in C-PCM": 123.7}, {"member": "Ge(SiH₃)₂(OH)–H", "note": "Associative.", "ωB97M-V": 145.1, "PBE0-D3(BJ)": 137.5, "r²SCAN-D4": 121.8, "LC-ωPBE-D3(BJ)": 153.4, "ωB97M-V in C-PCM": 134.5}, {"member": "Ge(SiH₃)₃–H", "note": "Direct. Its record lists a doubt.", "ωB97M-V": 183.2, "PBE0-D3(BJ)": 188.0, "r²SCAN-D4": 180.9, "LC-ωPBE-D3(BJ)": 195.7, "ωB97M-V in C-PCM": 184.7}], "agreement": {"margin": 4.0, "all methods": {"on_each_member's_sign": {"agree": 4, "disagree": 0}, "on_each_pair's_order": {"agree": 5, "disagree": 0, "too_close_to_tell": 1}}, "PBE0-D3(BJ) against ωB97M-V": {"on_each_member's_sign": {"agree": 4, "disagree": 0}, "on_each_pair's_order": {"agree": 5, "disagree": 0, "too_close_to_tell": 1}, "mean_difference": -5.92, "mean_absolute_difference_as_percent_of_the_mean_size": 5.5, "mean_absolute_difference_in_changes_between_members_as_percent_of_their_mean_size": 34.8}, "r²SCAN-D4 against ωB97M-V": {"on_each_member's_sign": {"agree": 4, "disagree": 0}, "on_each_pair's_order": {"agree": 5, "disagree": 0, "too_close_to_tell": 1}, "mean_difference": -17.8, "mean_absolute_difference_as_percent_of_the_mean_size": 11.7, "mean_absolute_difference_in_changes_between_members_as_percent_of_their_mean_size": 46.0}, "LC-ωPBE-D3(BJ) against ωB97M-V": {"on_each_member's_sign": {"agree": 4, "disagree": 0}, "on_each_pair's_order": {"agree": 5, "disagree": 0, "too_close_to_tell": 1}, "mean_difference": 9.83, "mean_absolute_difference_as_percent_of_the_mean_size": 6.4, "mean_absolute_difference_in_changes_between_members_as_percent_of_their_mean_size": 11.4}, "ωB97M-V in C-PCM against ωB97M-V": {"on_each_member's_sign": {"agree": 4, "disagree": 0}, "on_each_pair's_order": {"agree": 5, "disagree": 0, "too_close_to_tell": 1}, "mean_difference": -9.15, "mean_absolute_difference_as_percent_of_the_mean_size": 6.5, "mean_absolute_difference_in_changes_between_members_as_percent_of_their_mean_size": 39.3}, "CCSD(T) against ωB97M-V": {"on_each_member's_sign": {"agree": 2, "disagree": 0}, "on_each_pair's_order": {"agree": 1, "disagree": 0}, "mean_difference": 11.1, "mean_absolute_difference_as_percent_of_the_mean_size": 7.9, "mean_absolute_difference_in_changes_between_members_as_percent_of_their_mean_size": 1.9}}}, {"quantity": "the path's highest free energy above the separate reactants at 25 °C, in kJ/mol", "methods_and_checks": ["Each cluster is a free molecule, whose name gives the bond that breaks after a dash, or as atoms 1 and 2 of its SMILES, and one step's rate isn't a film's etch rate. The functionals' values are def2-TZVPD single points by PySCF 2.15.1, in SMD water unless another continuum is named, on B3LYP-D4's structures, which a learned potential proposed, and with B3LYP-D4's vibrations. Any CCSD(T) is Psi4 1.11's DLPNO, with MP2's correction to the basis limit and ωB97M-V's solvation. The separate reactants are the cluster alone, and the etchant with its waters, each at 1 mol/L but for water, which is pure. Every method's barrier is along the path whose top is the lowest found by ωB97M-V, though it may start from a minimum beside that path, and every method's highest free energy is on that same path, which needn't be the lowest by the other methods. These calculations missed their check against measurements. ωB97M-V's barriers are 13 kJ/mol (17%) off on average for molecules in water, and order 49 of 53 clearly different pairs rightly, but its differences are about as far off as the measured ones are large. Against films' etch rates it's 27 kJ/mol (30%) off for Si, Ge and their compounds, and 44 (54%) too low for metals' oxides. It orders only 24 of 35 clear pairs of films rightly, and wrongly makes nitride faster than silica in dilute HF, and Ge slower than Si in H₂O₂."], "members": [{"member": "Ge(OH)₃–H", "ωB97M-V": 149.1, "PBE0-D3(BJ)": 136.0, "r²SCAN-D4": 124.0, "LC-ωPBE-D3(BJ)": 156.6, "CCSD(T)": 160.1, "ωB97M-V in C-PCM": 130.8}, {"member": "Ge(SiH₃)(OH)₂–H", "ωB97M-V": 132.9, "PBE0-D3(BJ)": 125.1, "r²SCAN-D4": 112.5, "LC-ωPBE-D3(BJ)": 143.9, "CCSD(T)": 144.2, "ωB97M-V in C-PCM": 123.7}, {"member": "Ge(SiH₃)₂(OH)–H", "ωB97M-V": 145.1, "PBE0-D3(BJ)": 137.5, "r²SCAN-D4": 121.8, "LC-ωPBE-D3(BJ)": 153.4, "ωB97M-V in C-PCM": 134.5}, {"member": "Ge(SiH₃)₃–H", "ωB97M-V": 183.2, "PBE0-D3(BJ)": 188.0, "r²SCAN-D4": 180.9, "LC-ωPBE-D3(BJ)": 195.7, "ωB97M-V in C-PCM": 184.7}], "agreement": {"margin": 4.0, "all methods": {"on_each_member's_sign": {"agree": 4, "disagree": 0}, "on_each_pair's_order": {"agree": 5, "disagree": 0, "too_close_to_tell": 1}}, "PBE0-D3(BJ) against ωB97M-V": {"on_each_member's_sign": {"agree": 4, "disagree": 0}, "on_each_pair's_order": {"agree": 5, "disagree": 0, "too_close_to_tell": 1}, "mean_difference": -5.92, "mean_absolute_difference_as_percent_of_the_mean_size": 5.5, "mean_absolute_difference_in_changes_between_members_as_percent_of_their_mean_size": 34.8}, "r²SCAN-D4 against ωB97M-V": {"on_each_member's_sign": {"agree": 4, "disagree": 0}, "on_each_pair's_order": {"agree": 5, "disagree": 0, "too_close_to_tell": 1}, "mean_difference": -17.8, "mean_absolute_difference_as_percent_of_the_mean_size": 11.7, "mean_absolute_difference_in_changes_between_members_as_percent_of_their_mean_size": 46.0}, "LC-ωPBE-D3(BJ) against ωB97M-V": {"on_each_member's_sign": {"agree": 4, "disagree": 0}, "on_each_pair's_order": {"agree": 5, "disagree": 0, "too_close_to_tell": 1}, "mean_difference": 9.83, "mean_absolute_difference_as_percent_of_the_mean_size": 6.4, "mean_absolute_difference_in_changes_between_members_as_percent_of_their_mean_size": 11.4}, "ωB97M-V in C-PCM against ωB97M-V": {"on_each_member's_sign": {"agree": 4, "disagree": 0}, "on_each_pair's_order": {"agree": 5, "disagree": 0, "too_close_to_tell": 1}, "mean_difference": -9.15, "mean_absolute_difference_as_percent_of_the_mean_size": 6.5, "mean_absolute_difference_in_changes_between_members_as_percent_of_their_mean_size": 39.3}, "CCSD(T) against ωB97M-V": {"on_each_member's_sign": {"agree": 2, "disagree": 0}, "on_each_pair's_order": {"agree": 1, "disagree": 0}, "mean_difference": 11.1, "mean_absolute_difference_as_percent_of_the_mean_size": 7.9, "mean_absolute_difference_in_changes_between_members_as_percent_of_their_mean_size": 1.9}}}]}